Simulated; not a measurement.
{"formula": "Ir3Zn22", "space_group": "C2/m", "property": "plasma frequency and Fermi velocity", "method": {"name": "r²SCAN", "program": "The DFT code and BoltzTraP2 26.3.1", "known_error": "In our tests on 28 metals, its plasma frequencies missed the measured ones by 13% in the median and were mostly too high, most of all in the magnets Fe and FeSn, at 1.7 and 2.6 times the measured."}, "notes": ["BoltzTraP2 interpolated the bands from 1214 irreducible k-points. The sums over the Fermi surface are at 300 K, without spin–orbit coupling. The plasma frequency is Drude's, unscreened. All electrons are taken to have one mean free path λ, which isn't calculated. Correlations that make electrons heavier are left out."], "values": {"plasma_frequency_eV": 4.1, "rms_fermi_velocity_1e5_m_per_s": 5.83, "resistivity_times_mean_free_path_1e-16_ohm_m2": 18.3, "lowest_plasma_frequency_eV": 3.81, "highest_plasma_frequency_eV": 4.25, "resistivity_times_mean_free_path_along_best_axis_1e-16_ohm_m2": 17.3, "resistivity_times_mean_free_path_along_worst_axis_1e-16_ohm_m2": 20.3}, "structure": {"cell": {"a": 13.331, "b": 7.55, "c": 7.655, "beta": 110.07}, "sites": [["Ir", "2a", 0, 0, 0], ["Ir", "4i", 0.3422, 0, 0.5556], ["Zn", "4h", 0, 0.3202, 0.5], ["Zn", "4i", 0.0282, 0, 0.673], ["Zn", "4i", 0.1699, 0, 0.2832], ["Zn", "4i", 0.3127, 0, 0.8796], ["Zn", "4i", 0.3566, 0, 0.2246], ["Zn", "8j", 0.043, 0.2988, 0.1868], ["Zn", "8j", 0.1576, 0.1847, 0.9534], ["Zn", "8j", 0.1918, 0.1915, 0.6053]], "relaxed_in": "r²SCAN", "starting_structure": "a guess, made by putting other elements into another crystal's structure, and relaxing or resizing it with learned potentials"}, "ground_state": {"method": "r²SCAN", "program": "dft", "energy_above_hull_meV_per_atom": 0, "magnetic_order": "none"}, "notes_on_the_results": {"notes": ["The plasma frequency is 4.25 eV along b, 4.21 along [10−1] and 3.81 at 24° from the normal to the ab plane, with a root mean square of 4.10. On their own k-mesh, these sums have 0.27 states per eV and atom at the Fermi level.", "The resistivity times λ is 17.3 × 10⁻¹⁶ Ω m² at 4° from [10−1], 17.6 along b and 20.3 at 28° from [101], with a harmonic mean of 18.3."]}, "run_times": {"this_property": ["r²SCAN single point with band energies, 7 runs (25 atoms, 135 k-points): from 24 s (bands at 60 k-points) to 2.4 min (bands at 1,214 k-points) on 16 vCPUs, summing to 9.8 min.", "BoltzTraP2, band interpolation and Boltzmann transport, 4 runs (25 atoms): from 5 s (8 bands, 440 irreducible k-points) to 11 s (8 bands, 1,214 irreducible k-points) on 4 vCPUs (AMD EPYC), summing to 31 s.", "Together these used 2.6 vCPU-hours."]}}